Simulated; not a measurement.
{"material": "P4₁2₁2 TeO₂(100) on I4/mmm SrO₂(001)", "family": "junctions of semiconductors and insulators", "design": {"substrate": "SrO2", "film": "TeO2", "fit": 1}, "method": "One abrupt interface between two stoichiometric slabs in vacuum, at 0 K, with the film strained to the substrate. Indices are on the axes of each space group's standard setting. Each crystal was relaxed beforehand in r²SCAN+rVV10 in VASP. The learned potential PET-MAD ranked its faces and endings, and with D3 chose the arrangement, and but for magnetic metals and some other magnets set the film's thinning and inner displacements and each slab's far face, which DFT holds as they are. r²SCAN+rVV10 in our DFT code (PAW, 480 eV, dipole correction) relaxed up to 6 Å on each side of the interface, and the same atoms of each slab alone, for up to three pairs of endings. The values are those of the pair with the highest work of separation less the cost of its two cuts, which is the potential's less what the bare slabs gain in DFT. Band edges are those of the unstrained bulk crystals in HSE06, plus any spin–orbit shift from r²SCAN in VASP, lined up by the atoms' potentials in each slab's middle, and followed to the interface along any field there.", "check_against_measurements": {"summary": "The valence offsets were compared with published measurements on 103 pairs, whatever face was measured, and the conduction offsets on 40, many of them derived from measured gaps. They were 0.91 and 0.93 eV off (root mean square). Half of the valence offsets were within 0.38 eV, but 19 missed by over 1 eV, and the worst by 3.9 eV. Sorted afterwards, those with a face that is said to be made neutral by a partly filled plane, or with a warning of a field, did no better than predicting no change, and those with a gap of over 6 eV were about 1.2 eV off. The work and the dipole are unchecked. About a fifth of the library was added after this comparison: most of its magnets, ordered alloys and semimetals, every crystal of over 24 atoms, and those with Pr, Nd or a noble gas.", "properties": {"valence offset": {"bar": "missed, with a mean error in a change of 0.92 eV, against a bar of 0.35 and 1.76 for predicting no change", "least_change_taken_as_resolved": "0.95 eV"}, "conduction offset": {"bar": "missed, with a mean error in a change of 0.70 eV, against a bar of 0.35 and 1.42 for predicting no change", "least_change_taken_as_resolved": "0.95 eV"}}}, "known_limit": "Our DFT code often warns that a k-mesh, which is shifted off Γ, lacks the crystal's symmetry. For 107 bulk crystals with that warning, the HSE06 gaps were within 0.1 eV of VASP's. Its effect on the slabs is untested.", "warnings": ["Nothing tests how far the two crystals would react in time, or whether this interface could be grown. Other faces, endings or oxygen contents can give very different values."], "caution": "Some of these results are doubtful; see the notes after them.", "substrate": {"formula": "SrO2", "space_group": "I4/mmm", "lattice_lengths_A": [3.532, 3.532, 6.64], "face": "(001)", "cells_in_the_ending": 1, "outer_planes_before_relaxing": "O, Sr at 0.7 Å, O at 1.5 Å", "on_the_relaxed_bare_face": "each element's outermost atom lies at a depth of 0.0 Å for O and 0.8 Å for Sr", "hse06_gap_eV": 4.7, "r2scan_rvv10_gap_without_spin_orbit_coupling_eV": 3.46, "spin_orbit_coupling_included": true, "bare_ionisation_energy_eV": 5.97, "bare_electron_affinity_eV": 1.27}, "film": {"formula": "TeO2", "space_group": "P4_12_12", "lattice_lengths_A": [4.776, 4.776, 7.6], "face": "(100)", "cells_in_the_ending": 1, "outer_planes_before_relaxing": "Te, O at 0.5 Å, O₂ at 1.1 Å, O at 1.6 Å (the cut goes through a plane of Te₂, and leaves it partly filled, with Te)", "on_the_relaxed_bare_face": "each element's outermost atom lies at a depth of 0.0 Å for Te and 0.2 Å for O", "note": "The lattice lengths are the unstrained crystal's, and the bare levels the strained film's.", "hse06_gap_eV": 4.13, "r2scan_rvv10_gap_without_spin_orbit_coupling_eV": 3.46, "spin_orbit_coupling_included": true, "bare_ionisation_energy_eV": 6.49, "bare_electron_affinity_eV": 2.36}, "fit": "2 cells of TeO₂(100) on 6 of SrO₂(001), with [010] along [110], in 74.8 Å² and 204 atoms; the film is strained by +4.6% and −1.4% in the plane and −3.3% along its normal", "values": {"valence_offset_eV": -0.59, "conduction_offset_eV": -1.17, "work_of_separation_J_per_m2": 0.39, "shortest_distance_across_A": 2.54, "interface_dipole_eV": -0.07, "alignment": "staggered (type II), with the lower conduction edge in TeO₂ and the higher valence edge in SrO₂"}, "standard_errors": {}, "definitions": {"valence_offset_eV": "The film's valence edge less the substrate's.", "conduction_offset_eV": "The film's conduction edge less the substrate's.", "work_of_separation_J_per_m2": "The energy to part the interface into two relaxed slabs, with the film still strained.", "shortest_distance_across_A": "The shortest distance between an atom of the substrate and one of the film.", "interface_dipole_eV": "How far joining raises the film's levels against the substrate's, from where a common vacuum level puts them."}, "search": ["the learned potential PET-MAD, with D3's dispersion, relaxed 32 placings, and has a work of separation of 0.36 J/m² for this one", "SrO₂ ends, before relaxing and in one cell of its face, in O, Sr at 0.7 Å, O at 1.5 Å", "TeO₂ ends, before relaxing and in one cell of its face, in Te, O at 0.5 Å, O₂ at 1.1 Å, O at 1.6 Å (the cut goes through a plane of Te₂, and leaves it partly filled, with Te)", "TeO₂ is chiral, and the search may have laid it in either hand"], "other_endings": [], "bonding": "shortest distance across 2.54 Å (O–Sr, the film's atom first); contacts within 1.17 times their covalent radii and 0.7 Å of both atoms' shortest: O–Sr 2.7 per nm² at 2.54–2.77 Å", "structure": {"cell_A": [[3.532, 3.532, 0.0], [-10.595, 10.595, 0.0], [0.0, 0.0, 51.84]], "symbols": "O Sr O O Sr O O Sr O O Sr O O Sr O O Sr O O Sr O O Sr O O Sr O O Sr O O Sr O O Sr O O Sr O O Sr O O Sr O O Sr O O Sr O O Sr O O Sr O O Sr O O Sr O O Sr O O Sr O O Sr O O Sr O O Sr O O Sr O O Sr O O Sr O O Sr O O Sr O O Sr O O Sr O O Sr O O Sr O O Sr O Te O O O O Te Te O O O O Te Te O O O O Te Te O O O O Te Te O O O O Te Te O O O O Te Te O O O O Te Te O O O O Te Te O O O O Te Te O O O O Te Te O O O O Te Te O O O O Te Te O O O O Te Te O O O O Te Te O O O O Te Te O O O O Te", "substrate_atoms": 108, "positions_from_the_learned_potential_A": [[-3.54, 10.59, 6.76], [-5.3, 8.82, 7.56], [-3.53, 10.59, 8.27], [-5.31, 8.83, 10.11], [-3.54, 10.6, 10.86], [-5.3, 8.83, 11.6], [-7.06, 7.06, 13.42], [-5.3, 8.83, 14.17], [-7.06, 7.06, 14.92], [-5.3, 8.83, 16.74], [-7.06, 7.06, 17.49], [-5.3, 8.83, 18.24], [-7.06, 7.06, 20.06], [-5.29, 8.83, 20.81], [-7.05, 7.06, 21.56], [-5.3, 8.82, 23.38], [-7.05, 7.05, 24.3], [-5.26, 8.83, 24.88], [-7.07, 10.59, 6.76], [-5.3, 12.35, 7.56], [-7.07, 10.59, 8.27], [-5.31, 12.37, 10.11], [-7.07, 10.6, 10.86], [-5.3, 12.36, 11.6], [-7.06, 10.6, 13.42], [-5.3, 12.36, 14.17], [-7.06, 10.6, 14.92], [-5.3, 12.36, 16.74], [-7.06, 10.6, 17.49], [-5.3, 12.36, 18.24], [-7.06, 10.6, 20.06], [-5.3, 12.35, 20.78], [-7.06, 10.59, 21.54], [-5.38, 12.36, 23.49], [-7.08, 10.55, 23.96], [-8.74, 8.81, 24.98], [-0.0, 7.06, 6.76], [-1.77, 5.29, 7.56], [-0.0, 7.06, 8.27], [-1.78, 5.3, 10.11], [-0.0, 7.06, 10.86], [-1.77, 5.3, 11.6], [-3.53, 3.53, 13.42], [-1.77, 5.3, 14.17], [-3.53, 3.53, 14.92], [-1.77, 5.3, 16.74], [-3.53, 3.53, 17.49], [-1.77, 5.3, 18.24], [-3.53, 3.53, 20.06], [-1.73, 5.26, 20.83], [-0.03, 7.09, 21.56], [-1.74, 5.25, 23.49], [0.03, 7.02, 24.2], [-1.83, 5.38, 24.98], [-3.54, 7.06, 6.76], [-1.77, 8.82, 7.56], [-3.53, 7.06, 8.27], [-1.78, 8.83, 10.11], [-3.54, 7.06, 10.86], [-1.77, 8.83, 11.6], [-3.53, 7.06, 13.42], [-1.77, 8.83, 14.17], [-3.53, 7.06, 14.92], [-1.77, 8.83, 16.74], [-3.53, 7.06, 17.49], [-1.77, 8.83, 18.24], [-3.53, 7.06, 20.06], [-1.76, 8.82, 20.77], [-3.52, 7.04, 21.54], [-1.77, 8.72, 23.44], [-3.57, 7.01, 23.91], [-5.23, 5.39, 24.92], [-7.07, 14.12, 6.76], [-8.83, 12.35, 7.56], [-7.07, 14.12, 8.27], [1.76, 1.77, 10.11], [3.53, 3.53, 10.86], [1.77, 1.77, 11.6], [0.0, 0.0, 13.42], [1.77, 1.77, 14.17], [0.0, 0.0, 14.92], [1.77, 1.77, 16.74], [0.0, 0.0, 17.49], [1.77, 1.77, 18.24], [0.0, 0.0, 20.06], [1.74, 1.8, 20.82], [-10.55, 10.57, 21.56], [1.78, 1.87, 23.4], [-0.02, 0.11, 24.11], [-8.75, 12.33, 24.89], [-0.0, 3.52, 6.76], [1.76, 5.29, 7.56], [-0.0, 3.53, 8.27], [1.76, 5.3, 10.11], [-0.0, 3.53, 10.86], [1.77, 5.3, 11.6], [-0.0, 3.53, 13.42], [-1.77, 1.77, 14.17], [-0.0, 3.53, 14.92], [-1.77, 1.77, 16.74], [-0.0, 3.53, 17.49], [-1.77, 1.77, 18.24], [-0.0, 3.53, 20.06], [1.76, 5.3, 20.89], [0.0, 3.53, 21.56], [-1.76, 1.82, 23.47], [-0.02, 3.52, 24.66], [1.74, 5.28, 24.98], [-4.92, 9.9, 45.08], [-1.46, 4.39, 44.82], [-4.17, 4.77, 44.16], [-4.22, 8.36, 44.31], [0.86, 5.74, 43.61], [-2.8, 4.15, 43.12], [-5.08, 6.82, 42.94], [-3.33, 6.6, 42.24], [-0.65, 6.74, 41.82], [-5.67, 8.26, 41.83], [-2.3, 9.11, 41.42], [-2.04, 7.36, 40.71], [-4.92, 9.78, 40.59], [-1.39, 4.72, 39.94], [-4.04, 4.75, 39.56], [-4.28, 8.41, 39.43], [1.08, 5.82, 39.02], [-2.71, 4.07, 38.39], [-5.16, 6.91, 38.21], [-3.4, 6.66, 37.56], [-0.73, 6.7, 37.25], [-5.81, 8.32, 37.12], [-2.34, 9.16, 36.69], [-2.07, 7.37, 36.08], [-4.92, 9.82, 35.91], [-1.38, 4.78, 35.26], [-4.04, 4.75, 34.94], [-4.28, 8.41, 34.81], [1.08, 5.82, 34.4], [-2.71, 4.07, 33.78], [-5.16, 6.91, 33.6], [-3.4, 6.66, 32.94], [-0.73, 6.7, 32.63], [-5.81, 8.32, 32.51], [-2.23, 9.11, 32.05], [-2.09, 7.32, 31.45], [-4.84, 9.87, 31.43], [-1.49, 4.66, 30.52], [-4.13, 4.51, 30.08], [-4.22, 8.48, 30.29], [1.01, 5.69, 29.45], [-2.74, 3.95, 28.94], [-5.29, 7.02, 29.16], [-3.38, 6.76, 28.52], [-0.73, 7.02, 27.38], [-5.87, 8.42, 28.1], [-2.43, 9.38, 27.5], [-2.49, 7.58, 27.0], [0.38, 4.6, 45.08], [-6.76, 9.69, 44.82], [-9.47, 10.06, 44.16], [1.08, 3.06, 44.31], [-4.43, 11.03, 43.61], [-8.1, 9.45, 43.12], [0.22, 1.52, 42.94], [-8.63, 11.9, 42.24], [-5.95, 12.03, 41.82], [-0.37, 2.96, 41.83], [3.0, 3.81, 41.42], [-7.34, 12.66, 40.71], [0.38, 4.48, 40.59], [-6.69, 10.02, 39.94], [-9.34, 10.05, 39.56], [1.02, 3.11, 39.43], [-4.21, 11.12, 39.02], [-8.01, 9.37, 38.39], [0.14, 1.61, 38.21], [-8.7, 11.96, 37.56], [-6.03, 11.99, 37.25], [-0.51, 3.02, 37.12], [2.96, 3.86, 36.69], [-7.36, 12.67, 36.08], [0.38, 4.52, 35.91], [-6.68, 10.08, 35.26], [-9.34, 10.05, 34.94], [1.02, 3.11, 34.81], [-4.21, 11.12, 34.4], [-8.01, 9.37, 33.78], [0.14, 1.61, 33.6], [-8.7, 11.96, 32.94], [-6.03, 11.99, 32.63], [-0.51, 3.02, 32.51], [2.97, 3.85, 32.02], [-7.28, 12.69, 31.37], [0.29, 4.39, 31.11], [-6.53, 10.18, 30.64], [-9.26, 9.9, 30.26], [0.79, 2.96, 30.0], [-7.46, 7.66, 30.05], [-7.75, 9.32, 29.14], [0.27, 1.66, 28.46], [-8.36, 12.22, 28.37], [-5.57, 11.68, 28.02], [-0.11, 2.92, 27.21], [-10.31, 10.52, 26.83], [-7.01, 12.2, 26.93]], "relaxed_positions_A": [[-3.54, 10.59, 6.76], [-5.3, 8.82, 7.56], [-3.53, 10.59, 8.27], [-5.31, 8.83, 10.11], [-3.54, 10.6, 10.86], [-5.3, 8.83, 11.6], [-7.06, 7.06, 13.42], [-5.3, 8.83, 14.17], [-7.06, 7.06, 14.92], [-5.3, 8.83, 16.74], [-7.06, 7.06, 17.49], [-5.3, 8.83, 18.24], [-7.06, 7.06, 20.06], [-5.29, 8.83, 20.81], [-7.07, 7.07, 21.56], [-5.29, 8.78, 23.36], [-7.04, 7.03, 24.27], [-5.26, 8.8, 24.86], [-7.07, 10.59, 6.76], [-5.3, 12.35, 7.56], [-7.07, 10.59, 8.27], [-5.31, 12.37, 10.11], [-7.07, 10.6, 10.86], [-5.3, 12.36, 11.6], [-7.06, 10.6, 13.42], [-5.3, 12.36, 14.17], [-7.06, 10.6, 14.92], [-5.3, 12.36, 16.74], [-7.06, 10.6, 17.49], [-5.3, 12.36, 18.24], [-7.06, 10.6, 20.06], [-5.3, 12.36, 20.77], [-7.09, 10.61, 21.54], [-5.38, 12.38, 23.47], [-7.04, 10.5, 23.95], [-8.77, 8.74, 24.96], [-0.0, 7.06, 6.76], [-1.77, 5.29, 7.56], [-0.0, 7.06, 8.27], [-1.78, 5.3, 10.11], [-0.0, 7.06, 10.86], [-1.77, 5.3, 11.6], [-3.53, 3.53, 13.42], [-1.77, 5.3, 14.17], [-3.53, 3.53, 14.92], [-1.77, 5.3, 16.74], [-3.53, 3.53, 17.49], [-1.77, 5.3, 18.24], [-3.53, 3.53, 20.06], [-1.73, 5.26, 20.83], [-0.03, 7.09, 21.55], [-1.71, 5.24, 23.47], [0.04, 7.0, 24.1], [-1.85, 5.39, 24.96], [-3.54, 7.06, 6.76], [-1.77, 8.82, 7.56], [-3.53, 7.06, 8.27], [-1.78, 8.83, 10.11], [-3.54, 7.06, 10.86], [-1.77, 8.83, 11.6], [-3.53, 7.06, 13.42], [-1.77, 8.83, 14.17], [-3.53, 7.06, 14.92], [-1.77, 8.83, 16.74], [-3.53, 7.06, 17.49], [-1.77, 8.83, 18.24], [-3.53, 7.06, 20.06], [-1.76, 8.82, 20.77], [-3.52, 7.05, 21.53], [-1.77, 8.73, 23.38], [-3.55, 7.0, 23.9], [-5.25, 5.35, 24.87], [-7.07, 14.12, 6.76], [-8.83, 12.35, 7.56], [-7.07, 14.12, 8.27], [1.76, 1.77, 10.11], [3.53, 3.53, 10.86], [1.77, 1.77, 11.6], [0.0, 0.0, 13.42], [1.77, 1.77, 14.17], [0.0, 0.0, 14.92], [1.77, 1.77, 16.74], [0.0, 0.0, 17.49], [1.77, 1.77, 18.24], [0.0, 0.0, 20.06], [1.74, 1.81, 20.82], [-10.54, 10.57, 21.55], [1.58, 2.07, 23.42], [-0.04, 0.13, 24.06], [-8.62, 12.25, 24.82], [-0.0, 3.52, 6.76], [1.76, 5.29, 7.56], [-0.0, 3.53, 8.27], [1.76, 5.3, 10.11], [-0.0, 3.53, 10.86], [1.77, 5.3, 11.6], [0.0, 3.53, 13.42], [-1.77, 1.77, 14.17], [0.0, 3.53, 14.92], [-1.77, 1.77, 16.74], [0.0, 3.53, 17.49], [-1.77, 1.77, 18.24], [0.0, 3.53, 20.06], [1.77, 5.3, 20.9], [0.01, 3.54, 21.56], [-1.65, 1.95, 23.46], [-0.07, 3.49, 24.79], [1.69, 5.25, 24.93], [-4.93, 9.9, 45.03], [-1.47, 4.39, 44.77], [-4.18, 4.76, 44.1], [-4.23, 8.35, 44.26], [0.85, 5.73, 43.56], [-2.81, 4.15, 43.07], [-5.09, 6.81, 42.89], [-3.34, 6.6, 42.19], [-0.66, 6.73, 41.77], [-5.68, 8.26, 41.78], [-2.31, 9.11, 41.37], [-2.05, 7.36, 40.66], [-4.93, 9.77, 40.54], [-1.4, 4.72, 39.89], [-4.05, 4.75, 39.51], [-4.29, 8.41, 39.38], [1.07, 5.82, 38.96], [-2.72, 4.07, 38.34], [-5.17, 6.91, 38.16], [-3.41, 6.66, 37.51], [-0.74, 6.69, 37.2], [-5.82, 8.32, 37.07], [-2.35, 9.15, 36.64], [-2.08, 7.37, 36.03], [-4.93, 9.82, 35.86], [-1.39, 4.78, 35.21], [-4.05, 4.75, 34.89], [-4.29, 8.41, 34.76], [1.07, 5.82, 34.35], [-2.72, 4.07, 33.73], [-5.17, 6.91, 33.55], [-3.41, 6.66, 32.89], [-0.74, 6.69, 32.58], [-5.82, 8.32, 32.45], [-2.25, 9.11, 32.01], [-2.09, 7.32, 31.41], [-4.87, 9.86, 31.37], [-1.47, 4.68, 30.49], [-4.11, 4.52, 30.08], [-4.25, 8.48, 30.23], [1.02, 5.71, 29.46], [-2.74, 3.96, 28.94], [-5.3, 7.03, 29.1], [-3.39, 6.77, 28.49], [-0.74, 6.95, 27.43], [-5.88, 8.4, 28.02], [-2.37, 9.33, 27.46], [-2.45, 7.54, 26.98], [0.37, 4.6, 45.03], [-6.77, 9.69, 44.77], [-9.48, 10.06, 44.1], [1.07, 3.05, 44.26], [-4.44, 11.03, 43.56], [-8.11, 9.45, 43.07], [0.21, 1.52, 42.89], [-8.64, 11.89, 42.19], [-5.96, 12.03, 41.77], [-0.39, 2.96, 41.78], [2.98, 3.81, 41.37], [-7.35, 12.66, 40.66], [0.37, 4.48, 40.54], [-6.7, 10.01, 39.89], [-9.35, 10.05, 39.51], [1.01, 3.11, 39.38], [-4.22, 11.12, 38.96], [-8.02, 9.37, 38.34], [0.13, 1.61, 38.16], [-8.71, 11.96, 37.51], [-6.04, 11.99, 37.2], [-0.52, 3.02, 37.07], [2.95, 3.86, 36.64], [-7.38, 12.67, 36.03], [0.37, 4.52, 35.86], [-6.69, 10.08, 35.21], [-9.35, 10.05, 34.89], [1.01, 3.11, 34.76], [-4.22, 11.12, 34.35], [-8.02, 9.37, 33.73], [0.13, 1.61, 33.55], [-8.71, 11.96, 32.89], [-6.04, 11.99, 32.58], [-0.52, 3.02, 32.45], [2.96, 3.84, 31.96], [-7.3, 12.68, 31.33], [0.29, 4.41, 31.11], [-6.56, 10.16, 30.6], [-9.27, 9.91, 30.21], [0.79, 3.0, 29.98], [-7.52, 7.65, 29.98], [-7.79, 9.31, 29.1], [0.25, 1.67, 28.51], [-8.41, 12.21, 28.35], [-5.64, 11.73, 27.97], [-0.15, 2.91, 27.26], [-10.4, 10.55, 26.81], [-7.08, 12.24, 26.9]], "largest_force_eV_per_A": 0.157}, "notes_on_the_results": {"warnings": ["TeO₂'s bare levels, and so the dipole, are those of its partly filled plane, and may be far from a real surface's. So may the line-up, where the crystals hardly bond."]}, "run_times": ["structure search with the learned potential PET-MAD and D3 (204 atoms): 751 s on 16 vCPUs (AMD EPYC).", "r²SCAN+rVV10 potentials and edges of a bulk crystal in our DFT code, 2 runs (3 to 12 atoms): 5 to 7 s each on 16 vCPUs (AMD EPYC, Intel Xeon).", "HSE06 band edges of a bulk crystal in our DFT code, 2 runs (3 to 12 atoms): 8 to 10 s each on 16 vCPUs (AMD EPYC, Intel Xeon).", "r²SCAN+rVV10 relaxation of a slab in our DFT code, 3 runs (96 to 204 atoms): 83 to 1,193 s each on 16 vCPUs (AMD EPYC).", "r²SCAN+rVV10 single point of a slab in our DFT code, 3 runs (96 to 204 atoms): 32 to 282 s each on 16 vCPUs (AMD EPYC, Intel Xeon)."]}